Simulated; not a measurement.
{"series": "Wet etching by H₂O₂ with HF, as an oxidant, with 3 further water molecules: Si–GeH₃, with H or OH on the centre", "what_changes": "the number of OH groups on the centre", "about": "These values are gathered from the members' own records, and the series may have further members that aren't given here. A pair of members is compared in the methods that have both. The methods disagree on it if two put it in opposite orders, each by more than any stated margin, and it's otherwise too close to tell if one is within that margin. Signs are counted likewise. A percentage is null where the mean size is within the margin. Agreement between methods doesn't show that they're right.", "quantities": [{"quantity": "the free-energy barrier at 25 °C, in kJ/mol, as the largest rise from the separate reactants, their complex or an intermediate", "methods_and_checks": ["Each cluster is a free molecule, whose name gives the bond that breaks after a dash, or as atoms 1 and 2 of its SMILES, and one step's rate isn't a film's etch rate. The functionals' values are def2-TZVPD single points by PySCF 2.15.1, in SMD water unless another continuum is named, on B3LYP-D4's structures, which a learned potential proposed, and with B3LYP-D4's vibrations. Any CCSD(T) is Psi4 1.11's DLPNO, with MP2's correction to the basis limit and ωB97M-V's solvation. The separate reactants are the cluster alone, and the etchant with its waters, each at 1 mol/L but for water, which is pure. Every method's barrier is along the path whose top is the lowest found by ωB97M-V, though it may start from a minimum beside that path, and every method's highest free energy is on that same path, which needn't be the lowest by the other methods. These calculations missed their check against measurements. ωB97M-V's barriers are 13 kJ/mol (17%) off on average for molecules in water, and order 49 of 53 clearly different pairs rightly, but its differences are about as far off as the measured ones are large. Against films' etch rates it's 27 kJ/mol (30%) off for Si, Ge and their compounds, and 44 (54%) too low for metals' oxides. It orders only 24 of 35 clear pairs of films rightly, and wrongly makes nitride faster than silica in dilute HF, and Ge slower than Si in H₂O₂.", "In our oxidations by peroxides, ωB97M-V is on average 14 kJ/mol (about 12% of the barrier) above CCSD(T) at 100 highest saddles whose O–O is over 1.7 Å, by up to 49, but on average level with it at 292 shorter ones. So a barrier with a long O–O is probably too high, and its choice between two mechanisms with unlike O–O lengths is unreliable.", "The products' complex is the lowest oxidised form that was found, which may lie further steps beyond the last saddle.", "The etchant's parts start together, and the cost of bringing them together from a dilute bath is left out."], "members": [{"member": "SiH₃–GeH₃", "note": "Oxidation in several steps. Its zero leaves out the coming together of HF and H₂O₂ from a dilute bath, whose free energy is +10 kJ/mol by ωB97M-V at 1 mol/L, from three waters round each.", "ωB97M-V": 130.7, "PBE0-D3(BJ)": 116.1, "r²SCAN-D4": 90.7, "LC-ωPBE-D3(BJ)": 147.6, "ωB97M-V in C-PCM": 138.8}, {"member": "SiH₂(OH)–GeH₃", "note": "Oxidation in several steps. Its zero leaves out the coming together of HF and H₂O₂ from a dilute bath, whose free energy is +10 kJ/mol by ωB97M-V at 1 mol/L, from three waters round each.", "ωB97M-V": 89.0, "PBE0-D3(BJ)": 77.6, "r²SCAN-D4": 51.1, "LC-ωPBE-D3(BJ)": 103.1, "ωB97M-V in C-PCM": 90.7}, {"member": "SiH(OH)₂–GeH₃", "note": "Oxidation in several steps. Its zero leaves out the coming together of HF and H₂O₂ from a dilute bath, whose free energy is +10 kJ/mol by ωB97M-V at 1 mol/L, from three waters round each.", "ωB97M-V": 85.3, "PBE0-D3(BJ)": 68.6, "r²SCAN-D4": 53.5, "LC-ωPBE-D3(BJ)": 102.2, "ωB97M-V in C-PCM": 80.3}, {"member": "Si(OH)₃–GeH₃", "note": "Oxidation in several steps. Its zero leaves out the coming together of HF and H₂O₂ from a dilute bath, whose free energy is +10 kJ/mol by ωB97M-V at 1 mol/L, from three waters round each.", "ωB97M-V": 101.5, "PBE0-D3(BJ)": 80.0, "r²SCAN-D4": 53.7, "LC-ωPBE-D3(BJ)": 115.0, "ωB97M-V in C-PCM": 104.5}], "agreement": {"margin": 4.0, "all methods": {"on_each_member's_sign": {"agree": 4, "disagree": 0}, "on_each_pair's_order": {"agree": 3, "disagree": 0, "too_close_to_tell": 3}}, "PBE0-D3(BJ) against ωB97M-V": {"on_each_member's_sign": {"agree": 4, "disagree": 0}, "on_each_pair's_order": {"agree": 4, "disagree": 0, "too_close_to_tell": 2}, "mean_difference": -16.1, "mean_absolute_difference_as_percent_of_the_mean_size": 15.8, "mean_absolute_difference_in_changes_between_members_as_percent_of_their_mean_size": 21.8}, "r²SCAN-D4 against ωB97M-V": {"on_each_member's_sign": {"agree": 4, "disagree": 0}, "on_each_pair's_order": {"agree": 3, "disagree": 0, "too_close_to_tell": 3}, "mean_difference": -39.4, "mean_absolute_difference_as_percent_of_the_mean_size": 38.7, "mean_absolute_difference_in_changes_between_members_as_percent_of_their_mean_size": 33.7}, "LC-ωPBE-D3(BJ) against ωB97M-V": {"on_each_member's_sign": {"agree": 4, "disagree": 0}, "on_each_pair's_order": {"agree": 5, "disagree": 0, "too_close_to_tell": 1}, "mean_difference": 15.4, "mean_absolute_difference_as_percent_of_the_mean_size": 15.1, "mean_absolute_difference_in_changes_between_members_as_percent_of_their_mean_size": 8.7}, "ωB97M-V in C-PCM against ωB97M-V": {"on_each_member's_sign": {"agree": 4, "disagree": 0}, "on_each_pair's_order": {"agree": 5, "disagree": 0, "too_close_to_tell": 1}, "mean_difference": 1.95, "mean_absolute_difference_as_percent_of_the_mean_size": 4.4, "mean_absolute_difference_in_changes_between_members_as_percent_of_their_mean_size": 27.3}}}, {"quantity": "the path's highest free energy above the separate reactants at 25 °C, in kJ/mol", "methods_and_checks": ["Each cluster is a free molecule, whose name gives the bond that breaks after a dash, or as atoms 1 and 2 of its SMILES, and one step's rate isn't a film's etch rate. The functionals' values are def2-TZVPD single points by PySCF 2.15.1, in SMD water unless another continuum is named, on B3LYP-D4's structures, which a learned potential proposed, and with B3LYP-D4's vibrations. Any CCSD(T) is Psi4 1.11's DLPNO, with MP2's correction to the basis limit and ωB97M-V's solvation. The separate reactants are the cluster alone, and the etchant with its waters, each at 1 mol/L but for water, which is pure. Every method's barrier is along the path whose top is the lowest found by ωB97M-V, though it may start from a minimum beside that path, and every method's highest free energy is on that same path, which needn't be the lowest by the other methods. These calculations missed their check against measurements. ωB97M-V's barriers are 13 kJ/mol (17%) off on average for molecules in water, and order 49 of 53 clearly different pairs rightly, but its differences are about as far off as the measured ones are large. Against films' etch rates it's 27 kJ/mol (30%) off for Si, Ge and their compounds, and 44 (54%) too low for metals' oxides. It orders only 24 of 35 clear pairs of films rightly, and wrongly makes nitride faster than silica in dilute HF, and Ge slower than Si in H₂O₂.", "In our oxidations by peroxides, ωB97M-V is on average 14 kJ/mol (about 12% of the barrier) above CCSD(T) at 100 highest saddles whose O–O is over 1.7 Å, by up to 49, but on average level with it at 292 shorter ones. So a barrier with a long O–O is probably too high, and its choice between two mechanisms with unlike O–O lengths is unreliable.", "The products' complex is the lowest oxidised form that was found, which may lie further steps beyond the last saddle.", "The etchant's parts start together, and the cost of bringing them together from a dilute bath is left out."], "members": [{"member": "SiH₃–GeH₃", "ωB97M-V": 130.7, "PBE0-D3(BJ)": 116.1, "r²SCAN-D4": 90.7, "LC-ωPBE-D3(BJ)": 147.6, "ωB97M-V in C-PCM": 138.8}, {"member": "SiH₂(OH)–GeH₃", "ωB97M-V": 89.0, "PBE0-D3(BJ)": 77.6, "r²SCAN-D4": 51.1, "LC-ωPBE-D3(BJ)": 103.1, "ωB97M-V in C-PCM": 90.7}, {"member": "SiH(OH)₂–GeH₃", "ωB97M-V": 85.3, "PBE0-D3(BJ)": 68.6, "r²SCAN-D4": 53.5, "LC-ωPBE-D3(BJ)": 102.2, "ωB97M-V in C-PCM": 80.3}, {"member": "Si(OH)₃–GeH₃", "ωB97M-V": 101.5, "PBE0-D3(BJ)": 80.0, "r²SCAN-D4": 53.7, "LC-ωPBE-D3(BJ)": 115.0, "ωB97M-V in C-PCM": 104.5}], "agreement": {"margin": 4.0, "all methods": {"on_each_member's_sign": {"agree": 4, "disagree": 0}, "on_each_pair's_order": {"agree": 3, "disagree": 0, "too_close_to_tell": 3}}, "PBE0-D3(BJ) against ωB97M-V": {"on_each_member's_sign": {"agree": 4, "disagree": 0}, "on_each_pair's_order": {"agree": 4, "disagree": 0, "too_close_to_tell": 2}, "mean_difference": -16.1, "mean_absolute_difference_as_percent_of_the_mean_size": 15.8, "mean_absolute_difference_in_changes_between_members_as_percent_of_their_mean_size": 21.8}, "r²SCAN-D4 against ωB97M-V": {"on_each_member's_sign": {"agree": 4, "disagree": 0}, "on_each_pair's_order": {"agree": 3, "disagree": 0, "too_close_to_tell": 3}, "mean_difference": -39.4, "mean_absolute_difference_as_percent_of_the_mean_size": 38.7, "mean_absolute_difference_in_changes_between_members_as_percent_of_their_mean_size": 33.7}, "LC-ωPBE-D3(BJ) against ωB97M-V": {"on_each_member's_sign": {"agree": 4, "disagree": 0}, "on_each_pair's_order": {"agree": 5, "disagree": 0, "too_close_to_tell": 1}, "mean_difference": 15.4, "mean_absolute_difference_as_percent_of_the_mean_size": 15.1, "mean_absolute_difference_in_changes_between_members_as_percent_of_their_mean_size": 8.7}, "ωB97M-V in C-PCM against ωB97M-V": {"on_each_member's_sign": {"agree": 4, "disagree": 0}, "on_each_pair's_order": {"agree": 5, "disagree": 0, "too_close_to_tell": 1}, "mean_difference": 1.95, "mean_absolute_difference_as_percent_of_the_mean_size": 4.4, "mean_absolute_difference_in_changes_between_members_as_percent_of_their_mean_size": 27.3}}}]}